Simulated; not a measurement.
{"series": "Selective deposition: each precursor on a layer of CF₃COOH [trifluoroacetic acid] on bare TiN(100)", "what_changes": "the precursor", "about": "These values are gathered from the members' own records, and the series may have further members that aren't given here. A pair of members is compared in the methods that have both. The methods disagree on it if two put it in opposite orders, each by more than any stated margin, and it's otherwise too close to tell if one is within that margin. Signs are counted likewise. A percentage is null where the mean size is within the margin. Agreement between methods doesn't show that they're right.", "quantities": [{"quantity": "the whole precursor's adsorption energy on the full layer, in eV", "methods_and_checks": ["Plane-wave PAW DFT on slabs in the DFT code. Learned potentials proposed the structures, r²SCAN+rVV10 converged them, and any other method is a single point on those. Energies have no zero-point terms. Each member has the fastest of its searched reactions, by transition-state theory at 250 °C and 10 Pa, so the sort can change along the series. A product can fall back until its by-product leaves, or until a further step uses it up, which is assumed to take a second. An H atom that splits off an arriving molecule on a metal is assumed not to return. The layer is one packing in a small periodic cell, on an ideal slab, and a missing molecule repeats in every cell. A real layer has a range of gaps, and boundaries and dirt, and can spread aside to make room. A co-reactant can also change it, as by hydrolysing a silane's remaining ligands. So these numbers don't say whether a real film grows. No barrier in a layer has been checked against a measurement. Forty cases on layers were searched again, from another seed and with twice the effort. In r²SCAN+rVV10, 76 bound states moved by 0.06 eV on average (5% of the binding), and three were lower by 0.2 to 0.9 eV. 126 reactions' tops moved by 0.15 eV (13% of their mean distance from the gas's level): 12 were lower by 0.2 to 1.3 eV, and 14 higher by 0.2 to 1.0. So the fastest rate at 250 °C moved over a hundredfold on 17 of 75 faces. Both searches share their potentials and their rules for sites, and can miss the same path. These are calculated steps on ideal slabs, and no forecast of whether or where a film grows, even where the methods agree. A rule that we built on such steps called 22 of 50 published cases of selective deposition rightly (44%), where always saying “no selectivity” gets 25."], "members": [{"member": "MoO₂Cl₂ [dichlorodioxomolybdenum]", "r²SCAN+rVV10": -0.3, "rev-vdW-DF2": -0.21, "optB88-vdW": -0.35}, {"member": "RuO₄ [ruthenium tetroxide]", "r²SCAN+rVV10": -0.29, "rev-vdW-DF2": -0.18, "optB88-vdW": -0.31}]}, {"quantity": "the energy of the fastest reaction's top on the full layer, from the reactants, in eV", "methods_and_checks": ["Plane-wave PAW DFT on slabs in the DFT code. Learned potentials proposed the structures, r²SCAN+rVV10 converged them, and any other method is a single point on those. Energies have no zero-point terms. Each member has the fastest of its searched reactions, by transition-state theory at 250 °C and 10 Pa, so the sort can change along the series. A product can fall back until its by-product leaves, or until a further step uses it up, which is assumed to take a second. An H atom that splits off an arriving molecule on a metal is assumed not to return. The layer is one packing in a small periodic cell, on an ideal slab, and a missing molecule repeats in every cell. A real layer has a range of gaps, and boundaries and dirt, and can spread aside to make room. A co-reactant can also change it, as by hydrolysing a silane's remaining ligands. So these numbers don't say whether a real film grows. No barrier in a layer has been checked against a measurement. Forty cases on layers were searched again, from another seed and with twice the effort. In r²SCAN+rVV10, 76 bound states moved by 0.06 eV on average (5% of the binding), and three were lower by 0.2 to 0.9 eV. 126 reactions' tops moved by 0.15 eV (13% of their mean distance from the gas's level): 12 were lower by 0.2 to 1.3 eV, and 14 higher by 0.2 to 1.0. So the fastest rate at 250 °C moved over a hundredfold on 17 of 75 faces. Both searches share their potentials and their rules for sites, and can miss the same path. These are calculated steps on ideal slabs, and no forecast of whether or where a film grows, even where the methods agree. A rule that we built on such steps called 22 of 50 published cases of selective deposition rightly (44%), where always saying “no selectivity” gets 25."], "members": [{"member": "MoO₂Cl₂ [dichlorodioxomolybdenum]", "note": "[C₂F₃O₂]* + MoO₂Cl₂ → Cl* + [C₂F₃O₂]MoO₂Cl*, where the inhibitor's group is in square brackets. Its top is a constrained structure, and no saddle.", "r²SCAN+rVV10": 2.91, "rev-vdW-DF2": 3.52, "optB88-vdW": 3.2}, {"member": "RuO₄ [ruthenium tetroxide]", "note": "RuO₄ → RuO₃* + O*. Its top is a constrained structure, and no saddle. Somewhere on its path inhibitors have moved across the face, with no barrier calculated for that. Somewhere on its path other bonds changed too, or an inhibitor was pushed up.", "r²SCAN+rVV10": 1.11, "rev-vdW-DF2": 2.37, "optB88-vdW": 1.83}]}, {"quantity": "the whole precursor's adsorption energy on the layer with one molecule missing, in eV", "methods_and_checks": ["Plane-wave PAW DFT on slabs in the DFT code. Learned potentials proposed the structures, r²SCAN+rVV10 converged them, and any other method is a single point on those. Energies have no zero-point terms. Each member has the fastest of its searched reactions, by transition-state theory at 250 °C and 10 Pa, so the sort can change along the series. A product can fall back until its by-product leaves, or until a further step uses it up, which is assumed to take a second. An H atom that splits off an arriving molecule on a metal is assumed not to return. The layer is one packing in a small periodic cell, on an ideal slab, and a missing molecule repeats in every cell. A real layer has a range of gaps, and boundaries and dirt, and can spread aside to make room. A co-reactant can also change it, as by hydrolysing a silane's remaining ligands. So these numbers don't say whether a real film grows. No barrier in a layer has been checked against a measurement. Forty cases on layers were searched again, from another seed and with twice the effort. In r²SCAN+rVV10, 76 bound states moved by 0.06 eV on average (5% of the binding), and three were lower by 0.2 to 0.9 eV. 126 reactions' tops moved by 0.15 eV (13% of their mean distance from the gas's level): 12 were lower by 0.2 to 1.3 eV, and 14 higher by 0.2 to 1.0. So the fastest rate at 250 °C moved over a hundredfold on 17 of 75 faces. Both searches share their potentials and their rules for sites, and can miss the same path. These are calculated steps on ideal slabs, and no forecast of whether or where a film grows, even where the methods agree. A rule that we built on such steps called 22 of 50 published cases of selective deposition rightly (44%), where always saying “no selectivity” gets 25."], "members": [{"member": "MoO₂Cl₂ [dichlorodioxomolybdenum]", "r²SCAN+rVV10": -2.1, "rev-vdW-DF2": -1.3, "optB88-vdW": -1.72}, {"member": "RuO₄ [ruthenium tetroxide]", "r²SCAN+rVV10": -4.3, "rev-vdW-DF2": -3.34, "optB88-vdW": -3.78}]}, {"quantity": "the energy of the fastest reaction's top on the layer with one molecule missing, from the reactants, in eV", "methods_and_checks": ["Plane-wave PAW DFT on slabs in the DFT code. Learned potentials proposed the structures, r²SCAN+rVV10 converged them, and any other method is a single point on those. Energies have no zero-point terms. Each member has the fastest of its searched reactions, by transition-state theory at 250 °C and 10 Pa, so the sort can change along the series. A product can fall back until its by-product leaves, or until a further step uses it up, which is assumed to take a second. An H atom that splits off an arriving molecule on a metal is assumed not to return. The layer is one packing in a small periodic cell, on an ideal slab, and a missing molecule repeats in every cell. A real layer has a range of gaps, and boundaries and dirt, and can spread aside to make room. A co-reactant can also change it, as by hydrolysing a silane's remaining ligands. So these numbers don't say whether a real film grows. No barrier in a layer has been checked against a measurement. Forty cases on layers were searched again, from another seed and with twice the effort. In r²SCAN+rVV10, 76 bound states moved by 0.06 eV on average (5% of the binding), and three were lower by 0.2 to 0.9 eV. 126 reactions' tops moved by 0.15 eV (13% of their mean distance from the gas's level): 12 were lower by 0.2 to 1.3 eV, and 14 higher by 0.2 to 1.0. So the fastest rate at 250 °C moved over a hundredfold on 17 of 75 faces. Both searches share their potentials and their rules for sites, and can miss the same path. These are calculated steps on ideal slabs, and no forecast of whether or where a film grows, even where the methods agree. A rule that we built on such steps called 22 of 50 published cases of selective deposition rightly (44%), where always saying “no selectivity” gets 25."], "members": [{"member": "MoO₂Cl₂ [dichlorodioxomolybdenum]", "note": "[C₂F₃O₂]* + MoO₂Cl₂ → Cl* + [C₂F₃O₂]MoO₂Cl*, where the inhibitor's group is in square brackets.", "r²SCAN+rVV10": 1.19, "rev-vdW-DF2": 1.65, "optB88-vdW": 1.32}, {"member": "RuO₄ [ruthenium tetroxide]", "note": "RuO₄ → RuO₃* + O*.", "r²SCAN+rVV10": -3.35, "rev-vdW-DF2": -2.35, "optB88-vdW": -2.87}]}]}